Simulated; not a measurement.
{"material": "P6₃/mmc Pr(0001) on F-43m GaN(111)A", "family": "metals on semiconductors and insulators", "design": {"substrate": "GaN F-43m", "film": "Pr", "fit": 1}, "method": "One abrupt interface between two stoichiometric slabs in vacuum, at 0 K, with the film strained to the substrate. Indices are on the axes of each space group's standard setting. Each crystal was relaxed beforehand in r²SCAN+rVV10 in VASP. The learned potential PET-MAD ranked its faces and endings, and with D3 chose the arrangement, and but for magnetic metals and some other magnets set the film's thinning and inner displacements and each slab's far face, which DFT holds as they are. r²SCAN+rVV10 in our DFT code (PAW, 480 eV, dipole correction) relaxed up to 6 Å on each side of the interface, and the same atoms of each slab alone, for up to three pairs of endings. The values are those of the pair whose joined cell has the lowest energy in that DFT, once their unlike far faces are allowed for. The joined cells have the same atoms, and what one far face costs more than another is taken from single points of the same method, on slabs as wide as one repeat of the ending, which have those far faces, as the potential relaxed them, under the same top. Band edges are those of the unstrained bulk crystals in HSE06, plus any spin–orbit shift, lined up by the atoms' potentials in each slab's middle, and followed to the interface along any field there. The spin–orbit shifts of GaN are from r²SCAN in VASP.", "check_against_measurements": {"summary": "The barriers were compared with published measurements on 249 pairs, whatever face was measured and with a pair's two barriers related by its measured gap, and were 0.45 eV off for electrons and 0.53 for holes (root mean square), with the largest misses on wide gaps. Their differences between two substrates under one metal beat predicting none, though for electrons only narrowly without the gaps of over 5 eV, but those between two metals on one substrate didn't: they were 0.44 eV off against 0.38, though 70% of those measured at 0.2 eV or more had the right sign. The works were compared with those of 62 pairs, mostly from liquid drops on ceramics or glass and then raised by 28% (the median by which the solid metals' calculated surface energies exceed their liquids' measured surface tensions), and were 0.76 J/m² too high on average, most of all on nitrides, SiC and diamond, and their differences were worse than predicting none (1.04 against 0.54 J/m²). The dipole is unchecked. Where two metals' barriers were calculated to differ by 0.65 eV or more, the measured difference was typically a third of that, so a ranking of metals is the calculation's, and may not hold in real contacts. The 25 electron barriers that were calculated at 0.6 eV or less, with 1.5 eV or more for holes, were 0.5 eV too low on average. About a fifth of the library was added after this comparison: most of its magnets, ordered alloys and semimetals, every crystal of over 24 atoms, and those with Pr, Nd or a noble gas. Eleven electron barriers with those metals, seven of them Cr's, were then 0.77 eV off, or 0.43 without Cr on BN, which was 2.2 eV too low. Three more were stopped unfinished.", "properties": {"electron barrier": {"bar": "missed, with an error in a change of substrate of 0.63 eV, against a bar of 0.40 and 1.31 for predicting no change", "least_change_taken_as_resolved": "0.65 eV"}, "hole barrier": {"bar": "missed, with an error in a change of substrate of 0.80 eV, against a bar of 0.40 and 1.71 for predicting no change", "least_change_taken_as_resolved": "0.8 eV"}}, "failed": {"a barrier's change between two metals on one substrate": "an error of 0.44 eV, against a bar of 0.40 and 0.38 for predicting no change", "work of separation": "an error in a change of 1.04 J/m², against a bar of 0.45 and 0.54 for predicting no change"}}, "known_limit": "Against measurements of liquid metals on crystals with a gap, this method's works of separation did worse than predicting no change. They are those of ideal, clean faces, and can be many times the measured ones, above all on diamond, SiC and nitrides. Our DFT code often warns that a k-mesh, which is shifted off Γ, lacks the crystal's symmetry. For 107 bulk crystals with that warning, the HSE06 gaps were within 0.1 eV of VASP's. Its effect on the slabs is untested.", "warnings": ["The 4f electrons of Pr are held in the core, as for a trivalent atom, by pslibrary's PAW files with an added f projector that was set by agreement with VASP.", "Nothing tests how far the two crystals would react in time, or whether this interface could be grown. Other faces, endings or oxygen contents can give very different values."], "caution": "Some of these results are doubtful; see the notes after them.", "substrate": {"formula": "GaN", "space_group": "F-43m", "lattice_lengths_A": [4.497, 4.497, 4.497], "face": "(111)A", "cells_in_the_ending": 4, "outer_planes_before_relaxing": "Ga₃, N₄ at 0.6 Å, Ga₄ at 2.6 Å", "on_the_relaxed_bare_face": "each element's outermost atom lies at a depth of 0.0 Å for Ga and 0.3 Å for N", "hse06_gap_eV": 3.0, "r2scan_rvv10_gap_without_spin_orbit_coupling_eV": 2.14, "spin_orbit_coupling_included": true, "bare_ionisation_energy_eV": 5.44, "bare_electron_affinity_eV": 2.44}, "film": {"formula": "Pr", "space_group": "P6_3/mmc", "lattice_lengths_A": [3.727, 3.727, 11.948], "face": "(0001)", "cells_in_the_ending": 1, "outer_planes_before_relaxing": "Pr, Pr at 3.0 Å", "note": "The lattice lengths are the unstrained crystal's, and the bare levels the strained film's.", "bare_work_function_eV": 3.37}, "fit": "3 cells of Pr(0001) on 4 of GaN(111)A, with [01-10] along [10-1], in 35.0 Å² and 84 atoms; the film is strained by −1.5% and −1.5% in the plane", "values": {"electron_barrier_eV": 1.25, "hole_barrier_eV": 1.75, "work_of_separation_J_per_m2": 3.53, "shortest_distance_across_A": 2.35, "interface_dipole_eV": -0.32}, "standard_errors": {"electron_barrier_eV": 0.1, "hole_barrier_eV": 0.1, "interface_dipole_eV": 0.1}, "definitions": {"electron_barrier_eV": "The substrate's conduction edge less the Fermi level.", "hole_barrier_eV": "The Fermi level less the substrate's valence edge.", "work_of_separation_J_per_m2": "The energy to part the interface into two relaxed slabs, with the film still strained.", "shortest_distance_across_A": "The shortest distance between an atom of the substrate and one of the film.", "interface_dipole_eV": "How far joining raises the film's levels against the substrate's, from where a common vacuum level puts them.", "standard_errors": "Rough allowances for tied endings, a field in a slab, charge in r²SCAN's bands or a semimetal's gap on the k-mesh. They aren't statistical, and leave out the method's own error."}, "search": ["the learned potential PET-MAD, with D3's dispersion, relaxed 32 placings of 2 pairs of endings, and has a work of separation of 3.68 J/m² for this one", "GaN(111)A is made neutral by a partly filled outer plane, and ends, before relaxing and in 4 cells of its face, in Ga₃, N₄ at 0.6 Å, Ga₄ at 2.6 Å", "Pr ends, before relaxing and in one cell of its face, in Pr, Pr at 3.0 Å", "the potential has no spin, and was given La in place of Pr"], "other_endings": ["in the same DFT with GaN ending in N, Ga₄ at 1.9 Å, N₄ at 2.6 Å, which ranks 0.24 J/m² behind: electron barrier 0.98 eV, hole barrier 2.03 eV, dipole −2.20 eV and work of separation 3.16 J/m², with a bare ionisation energy of 7.60 eV for GaN and Pr–N nearest across (its joined cell's furthest atom, of N, moved 0.62 Å; less sure, for a field in a slab, states deep in a bare slab's gap and a rearranged bare slab)"], "bonding": "shortest distance across 2.35 Å (Pr–N, the film's atom first); contacts within 1.17 times their covalent radii and 0.7 Å of both atoms' shortest: Pr–N 11.4 per nm² at 2.35–3.14 Å, Pr–Ga 17.1 per nm² at 3.09–3.25 Å", "structure": {"cell_A": [[6.359, 0.0, 0.0], [-3.18, 5.507, 0.0], [0.0, 0.0, 48.0]], "symbols": "Ga N N N N Ga Ga Ga Ga N N N N Ga Ga Ga Ga N N N N Ga Ga Ga Ga N N N N Ga Ga Ga Ga N N N N Ga Ga Ga Ga N N N N Ga Ga Ga Ga N N N N Ga Ga Ga Ga N N N N Ga Ga Ga Ga N N N N Ga Ga Ga Pr Pr Pr Pr Pr Pr Pr Pr Pr Pr Pr Pr", "substrate_atoms": 72, "positions_from_the_learned_potential_A": [[-1.56, 2.76, 6.86], [-1.59, 2.75, 8.79], [-3.18, 5.51, 8.91], [1.59, 2.75, 8.91], [-0.0, 5.51, 8.91], [0.03, 3.69, 9.38], [1.59, 0.92, 9.32], [3.16, 3.69, 9.38], [4.77, 0.88, 9.38], [-0.0, 3.67, 11.38], [1.59, 0.92, 11.38], [3.19, 3.67, 11.38], [4.77, 0.92, 11.38], [1.59, 4.59, 11.98], [3.18, 1.83, 11.98], [-1.59, 4.6, 11.98], [0.01, 1.83, 11.98], [1.59, 4.59, 13.95], [3.18, 1.84, 13.95], [-1.59, 4.59, 13.95], [-0.0, 1.84, 13.95], [0.0, 0.0, 14.6], [-1.59, 2.75, 14.6], [3.18, 0.0, 14.6], [1.59, 2.75, 14.6], [0.0, 0.0, 16.55], [-1.59, 2.75, 16.55], [3.18, 0.0, 16.55], [1.59, 2.75, 16.55], [1.59, 0.92, 17.2], [-0.0, 3.67, 17.2], [4.77, 0.92, 17.2], [3.18, 3.67, 17.2], [1.59, 0.92, 19.14], [-0.0, 3.67, 19.14], [4.77, 0.92, 19.14], [3.18, 3.67, 19.14], [3.18, 1.84, 19.79], [1.59, 4.59, 19.79], [-0.0, 1.84, 19.79], [-1.59, 4.59, 19.79], [3.18, 1.84, 21.74], [1.59, 4.59, 21.74], [-0.0, 1.84, 21.74], [-1.59, 4.59, 21.74], [-1.59, 2.75, 22.39], [-0.0, 0.0, 22.39], [1.59, 2.75, 22.39], [3.18, 0.0, 22.39], [-1.59, 2.75, 24.34], [-0.0, 0.0, 24.34], [1.59, 2.75, 24.34], [3.18, 0.0, 24.34], [-0.0, 3.67, 24.98], [1.59, 0.92, 24.98], [3.18, 3.67, 24.98], [4.77, 0.92, 24.98], [-0.0, 3.67, 26.92], [1.59, 0.92, 26.93], [3.18, 3.67, 26.93], [4.77, 0.92, 26.93], [1.59, 4.59, 27.58], [3.18, 1.84, 27.56], [-1.59, 4.59, 27.57], [0.0, 1.83, 27.58], [1.56, 4.58, 29.5], [3.17, 1.83, 29.54], [-1.58, 4.57, 29.5], [0.0, 1.86, 29.51], [-1.57, 2.75, 30.15], [-0.02, 5.48, 30.15], [1.57, 2.77, 30.16], [-0.91, 2.06, 41.14], [0.16, 3.89, 38.32], [-2.1, 4.02, 35.16], [-0.0, 3.67, 32.91], [2.27, 3.89, 41.14], [0.16, 0.22, 38.32], [4.5, 0.16, 35.15], [3.18, 5.51, 30.97], [2.27, 0.22, 41.14], [3.34, 2.06, 38.32], [1.04, 1.82, 35.2], [3.17, 1.82, 32.77]], "relaxed_positions_A": [[-1.56, 2.76, 6.86], [-1.59, 2.75, 8.79], [-3.18, 5.51, 8.91], [1.59, 2.75, 8.91], [-0.0, 5.51, 8.91], [0.03, 3.69, 9.38], [1.59, 0.92, 9.32], [3.16, 3.69, 9.38], [4.77, 0.88, 9.38], [-0.0, 3.67, 11.38], [1.59, 0.92, 11.38], [3.19, 3.67, 11.38], [4.77, 0.92, 11.38], [1.59, 4.59, 11.98], [3.18, 1.83, 11.98], [-1.59, 4.6, 11.98], [0.01, 1.83, 11.98], [1.59, 4.59, 13.95], [3.18, 1.84, 13.95], [-1.59, 4.59, 13.95], [0.0, 1.84, 13.95], [0.0, 0.0, 14.6], [-1.59, 2.75, 14.6], [3.18, 0.0, 14.6], [1.59, 2.75, 14.6], [0.0, 0.0, 16.55], [-1.59, 2.75, 16.55], [3.18, 0.0, 16.55], [1.59, 2.75, 16.55], [1.59, 0.92, 17.2], [0.0, 3.67, 17.2], [4.77, 0.92, 17.2], [3.18, 3.67, 17.2], [1.59, 0.92, 19.14], [0.0, 3.67, 19.14], [4.77, 0.92, 19.14], [3.18, 3.67, 19.14], [3.18, 1.84, 19.79], [1.59, 4.59, 19.79], [0.0, 1.84, 19.79], [-1.59, 4.59, 19.79], [3.18, 1.84, 21.74], [1.59, 4.59, 21.74], [0.0, 1.84, 21.74], [-1.59, 4.59, 21.74], [-1.59, 2.75, 22.39], [0.0, 0.0, 22.39], [1.59, 2.75, 22.39], [3.18, 0.0, 22.39], [-1.59, 2.75, 24.34], [0.0, 0.0, 24.34], [1.59, 2.75, 24.34], [3.18, 0.0, 24.34], [0.0, 3.67, 24.98], [1.59, 0.92, 24.98], [3.18, 3.67, 24.98], [4.77, 0.92, 24.98], [-0.0, 3.67, 26.92], [1.59, 0.92, 26.94], [3.18, 3.67, 26.94], [4.77, 0.92, 26.94], [1.59, 4.59, 27.57], [3.18, 1.83, 27.58], [-1.59, 4.59, 27.57], [-0.0, 1.84, 27.57], [1.56, 4.58, 29.49], [3.18, 1.83, 29.56], [-1.56, 4.57, 29.49], [-0.0, 1.86, 29.49], [-1.56, 2.77, 30.19], [-0.01, 5.48, 30.2], [1.56, 2.77, 30.16], [-0.72, 2.57, 41.43], [0.35, 4.41, 38.61], [-1.91, 4.58, 35.29], [0.08, 3.63, 32.86], [2.46, 4.41, 41.43], [0.35, 0.73, 38.61], [4.63, 0.76, 35.47], [3.18, 5.51, 30.92], [2.46, 0.73, 41.43], [3.52, 2.57, 38.61], [1.37, 2.64, 35.78], [3.1, 1.88, 32.69]], "largest_force_eV_per_A": 0.068}, "notes_on_the_results": {"warnings": ["The slab of GaN carries a field, by which its levels are put 0.67 eV lower at the interface than in its middle. The values are less sure for that.", "Alone, the slab of GaN has states deep in its gap, as a face that isn't fully reconstructed does. Its bare levels, the dipole and the work may therefore be far from a real surface's, and so may the line-up where the crystals hardly bond.", "The joined cell has rearranged, moving an atom of Pr in Pr by 1.7 Å, and another search could end elsewhere.", "In the joined cell, through much of the slab of Pr, some distances between neighbours have changed by about 0.3 Å beyond any strain, so it may no longer have the structure that is named.", "The comparison with measurements ranked the pairs of endings by their works of separation less the learned potential's costs of cutting their faces, and wasn't repeated with this ranking."]}, "run_times": ["structure search with the learned potential PET-MAD and D3 (84 atoms): 321 s on 16 vCPUs (AMD EPYC).", "r²SCAN+rVV10 potentials and edges of a bulk crystal in our DFT code (2 atoms): 6 s on 16 vCPUs (AMD EPYC).", "HSE06 band edges of a bulk crystal in our DFT code (2 atoms): 4 s on 16 vCPUs (AMD EPYC).", "r²SCAN+rVV10 relaxation of a slab in our DFT code, 5 runs (72 to 84 atoms): 72 to 1,237 s each on 16 vCPUs (AMD EPYC).", "r²SCAN+rVV10 single point of a slab in our DFT code, 4 runs (72 to 84 atoms): 71 to 189 s each on 16 vCPUs (AMD EPYC, Intel Xeon).", "r²SCAN+rVV10 relaxation of a slab in our DFT code (12 atoms): 123 s on 16 vCPUs (AMD EPYC).", "r²SCAN+rVV10 single point of a slab in our DFT code (12 atoms): 24 s on 16 vCPUs (AMD EPYC).", "r²SCAN+rVV10 single points of two or three slabs that differ in their far faces, for the ranking, in our DFT code (72 to 80 atoms): 187 s on 16 vCPUs (Intel Xeon).", "HSE06 band edges of GaN, at listed points and over the zone, in our DFT code (2 atoms): 10 s on 16 vCPUs (Intel Xeon)."]}